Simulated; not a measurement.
{"material": "F-43m Li₂AgSb(110) on F-43m ZnSe(110)", "family": "junctions of semiconductors and insulators", "design": {"substrate": "ZnSe", "film": "Li2AgSb", "fit": 1}, "method": "One abrupt interface between two stoichiometric slabs in vacuum, at 0 K, with the film strained to the substrate. Indices are on the axes of each space group's standard setting. Each crystal was relaxed beforehand in r²SCAN+rVV10 in VASP. The learned potential PET-MAD ranked its faces and endings, and with D3 chose the arrangement, and but for magnetic metals and some other magnets set the film's thinning and inner displacements and each slab's far face, which DFT holds as they are. r²SCAN+rVV10 in our DFT code (PAW, 480 eV, dipole correction) relaxed up to 6 Å on each side of the interface, and the same atoms of each slab alone, for up to three pairs of endings. The values are those of the pair with the highest work of separation less the cost of its two cuts, which is the potential's less what the bare slabs gain in DFT. Band edges are those of the unstrained bulk crystals in HSE06, plus any spin–orbit shift from r²SCAN in VASP, lined up by the atoms' potentials in each slab's middle, and followed to the interface along any field there.", "check_against_measurements": {"summary": "The valence offsets were compared with published measurements on 103 pairs, whatever face was measured, and the conduction offsets on 40, many of them derived from measured gaps. They were 0.91 and 0.93 eV off (root mean square). Half of the valence offsets were within 0.38 eV, but 19 missed by over 1 eV, and the worst by 3.9 eV. Sorted afterwards, those with a face that is said to be made neutral by a partly filled plane, or with a warning of a field, did no better than predicting no change, and those with a gap of over 6 eV were about 1.2 eV off. The work and the dipole are unchecked. About a fifth of the library was added after this comparison: most of its magnets, ordered alloys and semimetals, every crystal of over 24 atoms, and those with Pr, Nd or a noble gas.", "properties": {"valence offset": {"bar": "missed, with a mean error in a change of 0.92 eV, against a bar of 0.35 and 1.76 for predicting no change", "least_change_taken_as_resolved": "0.95 eV"}, "conduction offset": {"bar": "missed, with a mean error in a change of 0.70 eV, against a bar of 0.35 and 1.42 for predicting no change", "least_change_taken_as_resolved": "0.95 eV"}}}, "known_limit": "Our DFT code often warns that a k-mesh, which is shifted off Γ, lacks the crystal's symmetry. For 107 bulk crystals with that warning, the HSE06 gaps were within 0.1 eV of VASP's. Its effect on the slabs is untested.", "warnings": ["Nothing tests how far the two crystals would react in time, or whether this interface could be grown. Other faces, endings or oxygen contents can give very different values."], "caution": "Some of these results are doubtful; see the notes after them.", "substrate": {"formula": "ZnSe", "space_group": "F-43m", "lattice_lengths_A": [5.645, 5.645, 5.645], "face": "(110)", "cells_in_the_ending": 1, "outer_planes_before_relaxing": "ZnSe, ZnSe at 2.0 Å", "on_the_relaxed_bare_face": "each element's outermost atom lies at a depth of 0.0 Å for Se and 0.6 Å for Zn", "hse06_gap_eV": 2.34, "r2scan_rvv10_gap_without_spin_orbit_coupling_eV": 1.87, "spin_orbit_coupling_included": true, "bare_ionisation_energy_eV": 6.18, "bare_electron_affinity_eV": 3.84}, "film": {"formula": "Li2AgSb", "space_group": "F-43m", "lattice_lengths_A": [6.583, 6.583, 6.583], "face": "(110)", "cells_in_the_ending": 1, "outer_planes_before_relaxing": "Li₂AgSb, Li₂AgSb at 2.3 Å", "on_the_relaxed_bare_face": "each element's outermost atom lies at a depth of 0.0 Å for Sb, 0.1 Å for Li and 0.5 Å for Ag", "note": "The lattice lengths are the unstrained crystal's, and the bare levels the strained film's.", "hse06_gap_eV": 0.67, "r2scan_rvv10_gap_without_spin_orbit_coupling_eV": 0.7, "spin_orbit_coupling_included": true, "bare_ionisation_energy_eV": 3.81, "bare_electron_affinity_eV": 3.15}, "fit": "3 cells of Li₂AgSb(110) on 4 of ZnSe(110), with [1-1-2] along [1-10], in 90.1 Å² and 200 atoms; the film is strained by −1.0% and −1.0% in the plane and +0.6% along its normal", "values": {"valence_offset_eV": 1.96, "conduction_offset_eV": 0.28, "work_of_separation_J_per_m2": 0.49, "shortest_distance_across_A": 2.49, "interface_dipole_eV": -0.4, "alignment": "staggered (type II), with the lower conduction edge in ZnSe and the higher valence edge in Li₂AgSb"}, "standard_errors": {}, "definitions": {"valence_offset_eV": "The film's valence edge less the substrate's.", "conduction_offset_eV": "The film's conduction edge less the substrate's.", "work_of_separation_J_per_m2": "The energy to part the interface into two relaxed slabs, with the film still strained.", "shortest_distance_across_A": "The shortest distance between an atom of the substrate and one of the film.", "interface_dipole_eV": "How far joining raises the film's levels against the substrate's, from where a common vacuum level puts them."}, "search": ["the learned potential PET-MAD, with D3's dispersion, relaxed 32 placings, and has a work of separation of 0.60 J/m² for this one", "ZnSe ends, before relaxing and in one cell of its face, in ZnSe, ZnSe at 2.0 Å", "Li₂AgSb ends, before relaxing and in one cell of its face, in Li₂AgSb, Li₂AgSb at 2.3 Å"], "other_endings": [], "bonding": "shortest distance across 2.49 Å (Li–Se, the film's atom first); contacts within 1.17 times their covalent radii and 0.7 Å of both atoms' shortest: Li–Se 7.8 per nm² at 2.49–2.81 Å, Ag–Zn 2.2 per nm² at 2.70–2.85 Å, Sb–Zn 4.4 per nm² at 2.76–2.97 Å, Ag–Se 2.2 per nm² at 2.79–2.94 Å, Li–Zn 2.2 per nm² at 2.83–2.86 Å", "structure": {"cell_A": [[7.983, 0.0, 0.0], [0.0, 11.289, 0.0], [0.0, 0.0, 56.0]], "symbols": "Zn Se Zn Se Zn Se Zn Se Zn Se Zn Se Zn Se Zn Se Zn Se Zn Se Zn Se Zn Se Zn Se Zn Se Zn Se Zn Se Zn Se Zn Se Zn Se Zn Se Zn Se Zn Se Zn Se Zn Se Zn Se Zn Se Zn Se Zn Se Zn Se Zn Se Zn Se Zn Se Zn Se Zn Se Zn Se Zn Se Zn Se Zn Se Zn Se Zn Se Li Li Ag Sb Li Li Ag Sb Li Li Ag Sb Li Li Ag Sb Li Li Ag Sb Li Li Ag Sb Li Li Ag Sb Li Li Ag Sb Li Li Ag Sb Li Li Ag Sb Li Li Ag Sb Li Li Ag Sb Li Li Ag Sb Li Li Ag Sb Li Li Ag Sb Li Li Ag Sb Li Li Ag Sb Li Li Ag Sb Li Li Ag Sb Li Li Ag Sb Li Li Ag Sb Li Li Ag Sb Li Li Ag Sb Li Li Ag Sb Li Li Ag Sb Li Li Ag Sb Li Li Ag Sb Li Li Ag Sb Li Li Ag Sb Li Li Ag Sb", "substrate_atoms": 80, "positions_from_the_learned_potential_A": [[1.99, 3.24, 7.83], [3.99, 4.36, 7.2], [0.0, 11.28, 9.27], [2.0, 1.41, 9.37], [2.0, 2.83, 11.37], [0.0, 4.25, 11.32], [0.0, 0.0, 13.34], [2.0, 1.41, 13.34], [2.0, 2.82, 15.33], [0.0, 4.23, 15.33], [0.0, 0.0, 17.33], [2.0, 1.41, 17.33], [2.0, 2.82, 19.32], [0.0, 4.23, 19.32], [7.94, 11.26, 21.34], [2.01, 1.32, 21.28], [2.03, 2.65, 23.25], [0.08, 4.1, 23.31], [7.82, 0.2, 25.57], [2.15, 1.17, 25.3], [1.99, 8.88, 7.83], [3.99, 10.0, 7.2], [0.0, 5.63, 9.27], [2.0, 7.05, 9.37], [2.0, 8.48, 11.37], [0.0, 9.9, 11.32], [0.0, 5.64, 13.34], [2.0, 7.06, 13.34], [2.0, 8.47, 15.33], [0.0, 9.88, 15.33], [0.0, 5.64, 17.33], [2.0, 7.06, 17.33], [2.0, 8.47, 19.32], [0.0, 9.88, 19.32], [0.03, 5.6, 21.33], [1.96, 7.09, 21.31], [1.93, 8.73, 23.12], [7.87, 10.02, 23.48], [0.42, 5.54, 25.21], [1.92, 7.45, 25.11], [5.98, 3.24, 7.83], [7.98, 4.36, 7.2], [3.99, 11.28, 9.27], [5.99, 1.41, 9.37], [5.99, 2.83, 11.37], [3.99, 4.25, 11.32], [3.99, 0.0, 13.34], [5.99, 1.41, 13.34], [5.99, 2.82, 15.33], [3.99, 4.23, 15.33], [3.99, 0.0, 17.33], [5.99, 1.41, 17.33], [5.99, 2.82, 19.32], [3.99, 4.23, 19.32], [4.05, 11.28, 21.3], [5.99, 1.45, 21.31], [5.92, 2.9, 23.23], [3.89, 4.29, 23.34], [4.12, 10.92, 25.34], [5.74, 1.63, 25.29], [5.98, 8.88, 7.83], [7.98, 10.0, 7.2], [3.99, 5.63, 9.27], [5.99, 7.05, 9.37], [5.99, 8.48, 11.37], [3.99, 9.9, 11.32], [3.99, 5.64, 13.34], [5.99, 7.06, 13.34], [5.99, 8.47, 15.33], [3.99, 9.88, 15.33], [3.99, 5.64, 17.33], [5.99, 7.06, 17.33], [5.99, 8.47, 19.32], [3.99, 9.88, 19.32], [3.97, 5.71, 21.27], [6.02, 7.02, 21.35], [6.09, 8.33, 23.41], [4.11, 9.78, 23.23], [3.8, 5.94, 25.2], [6.18, 6.69, 25.33], [3.68, 4.06, 48.71], [0.75, 3.31, 48.46], [0.67, 6.18, 48.38], [3.49, 1.37, 48.8], [7.4, 4.25, 46.34], [4.76, 3.29, 46.21], [2.24, 2.25, 46.36], [2.21, 5.09, 46.36], [3.51, 4.18, 43.99], [0.85, 3.24, 43.99], [0.86, 6.05, 43.99], [3.51, 1.36, 43.99], [4.84, 0.42, 41.64], [4.84, 3.24, 41.64], [2.19, 2.29, 41.64], [2.18, 5.12, 41.64], [3.51, 4.18, 39.3], [0.85, 3.24, 39.3], [0.86, 6.05, 39.3], [3.51, 1.36, 39.3], [7.5, 4.18, 36.96], [4.84, 3.24, 36.96], [2.19, 2.29, 36.96], [2.18, 5.12, 36.96], [3.51, 4.18, 34.62], [0.85, 3.24, 34.62], [0.86, 6.05, 34.62], [3.51, 1.36, 34.62], [7.5, 4.18, 32.28], [4.84, 3.24, 32.28], [2.19, 2.29, 32.28], [2.18, 5.12, 32.28], [3.61, 4.06, 29.6], [0.81, 3.23, 29.89], [0.9, 5.96, 29.9], [3.54, 1.32, 30.06], [6.75, 3.47, 27.1], [3.68, 3.14, 25.69], [2.24, 2.28, 27.85], [2.01, 4.95, 27.44], [6.34, 7.82, 48.71], [3.41, 7.07, 48.46], [3.33, 9.94, 48.38], [6.15, 5.13, 48.8], [2.08, 8.01, 46.34], [7.42, 7.06, 46.21], [4.91, 6.01, 46.36], [4.87, 8.86, 46.36], [6.17, 7.94, 43.99], [3.51, 7.0, 43.99], [3.52, 9.82, 43.99], [6.17, 5.12, 43.99], [7.5, 4.18, 41.64], [7.5, 7.0, 41.64], [4.85, 6.05, 41.64], [4.84, 8.88, 41.64], [6.17, 7.94, 39.3], [3.51, 7.0, 39.3], [3.52, 9.82, 39.3], [6.17, 5.12, 39.3], [2.18, 7.94, 36.96], [7.5, 7.0, 36.96], [4.85, 6.05, 36.96], [4.84, 8.88, 36.96], [6.17, 7.94, 34.62], [3.51, 7.0, 34.62], [3.52, 9.82, 34.62], [6.17, 5.12, 34.62], [2.18, 7.94, 32.28], [7.5, 7.0, 32.28], [4.85, 6.05, 32.28], [4.84, 8.88, 32.28], [6.04, 8.07, 29.83], [3.43, 6.96, 30.1], [3.48, 9.81, 29.97], [6.16, 5.2, 29.82], [2.27, 7.84, 27.54], [7.38, 6.93, 27.57], [4.59, 6.3, 27.76], [4.67, 9.25, 27.5], [1.02, 0.3, 48.71], [6.07, 10.83, 48.46], [5.99, 2.42, 48.38], [0.83, 8.9, 48.8], [4.74, 0.48, 46.34], [2.1, 10.82, 46.21], [7.57, 9.77, 46.36], [7.53, 1.33, 46.36], [0.85, 0.42, 43.99], [6.17, 10.76, 43.99], [6.18, 2.29, 43.99], [0.85, 8.88, 43.99], [2.18, 7.94, 41.64], [2.18, 10.76, 41.64], [7.51, 9.82, 41.64], [7.5, 1.36, 41.64], [0.85, 0.42, 39.3], [6.17, 10.76, 39.3], [6.18, 2.29, 39.3], [0.85, 8.88, 39.3], [4.84, 0.42, 36.96], [2.18, 10.76, 36.96], [7.51, 9.82, 36.96], [7.5, 1.36, 36.96], [0.85, 0.42, 34.62], [6.17, 10.76, 34.62], [6.18, 2.29, 34.62], [0.85, 8.88, 34.62], [4.84, 0.42, 32.28], [2.18, 10.76, 32.28], [7.51, 9.82, 32.28], [7.5, 1.36, 32.28], [0.98, 0.24, 30.19], [6.09, 10.9, 29.98], [6.08, 2.42, 30.02], [0.84, 8.75, 29.92], [5.01, 0.9, 27.68], [2.13, 10.84, 27.7], [7.33, 9.77, 27.83], [7.72, 1.16, 28.13]], "relaxed_positions_A": [[1.99, 3.24, 7.83], [3.99, 4.36, 7.2], [0.0, 11.28, 9.27], [2.0, 1.41, 9.37], [2.0, 2.83, 11.37], [0.0, 4.25, 11.32], [0.0, 0.0, 13.34], [2.0, 1.41, 13.34], [2.0, 2.82, 15.33], [0.0, 4.23, 15.33], [0.0, 0.0, 17.33], [2.0, 1.41, 17.33], [2.0, 2.82, 19.32], [0.0, 4.23, 19.32], [7.93, 11.27, 21.36], [2.01, 1.31, 21.26], [2.03, 2.63, 23.27], [0.08, 4.09, 23.3], [7.81, 0.21, 25.6], [2.13, 1.17, 25.29], [1.99, 8.88, 7.83], [3.99, 10.0, 7.2], [0.0, 5.63, 9.27], [2.0, 7.05, 9.37], [2.0, 8.48, 11.37], [0.0, 9.9, 11.32], [0.0, 5.64, 13.34], [2.0, 7.06, 13.34], [2.0, 8.47, 15.33], [0.0, 9.88, 15.33], [0.0, 5.64, 17.33], [2.0, 7.06, 17.33], [2.0, 8.47, 19.32], [0.0, 9.88, 19.32], [0.02, 5.6, 21.35], [1.95, 7.09, 21.31], [1.91, 8.75, 23.12], [7.85, 10.03, 23.46], [0.44, 5.56, 25.21], [1.89, 7.48, 25.11], [5.98, 3.24, 7.83], [7.98, 4.36, 7.2], [3.99, 11.28, 9.27], [5.99, 1.41, 9.37], [5.99, 2.83, 11.37], [3.99, 4.25, 11.32], [3.99, 0.0, 13.34], [5.99, 1.41, 13.34], [5.99, 2.82, 15.33], [3.99, 4.23, 15.33], [3.99, 0.0, 17.33], [5.99, 1.41, 17.33], [5.99, 2.82, 19.32], [3.99, 4.23, 19.32], [4.06, 11.27, 21.32], [5.98, 1.45, 21.3], [5.91, 2.91, 23.24], [3.87, 4.3, 23.33], [4.11, 10.92, 25.36], [5.75, 1.61, 25.27], [5.98, 8.88, 7.83], [7.98, 10.0, 7.2], [3.99, 5.63, 9.27], [5.99, 7.05, 9.37], [5.99, 8.48, 11.37], [3.99, 9.9, 11.32], [3.99, 5.64, 13.34], [5.99, 7.06, 13.34], [5.99, 8.47, 15.33], [3.99, 9.88, 15.33], [3.99, 5.64, 17.33], [5.99, 7.06, 17.33], [5.99, 8.47, 19.32], [3.99, 9.88, 19.32], [3.97, 5.71, 21.28], [6.02, 7.02, 21.34], [6.09, 8.3, 23.44], [4.11, 9.78, 23.23], [3.76, 5.96, 25.24], [6.16, 6.65, 25.32], [3.68, 4.06, 48.77], [0.76, 3.31, 48.52], [0.68, 6.18, 48.43], [3.49, 1.37, 48.86], [7.4, 4.25, 46.4], [4.76, 3.29, 46.26], [2.25, 2.25, 46.41], [2.21, 5.09, 46.42], [3.51, 4.18, 44.04], [0.86, 3.24, 44.04], [0.86, 6.05, 44.05], [3.51, 1.36, 44.04], [4.85, 0.42, 41.7], [4.85, 3.24, 41.7], [2.19, 2.29, 41.7], [2.18, 5.12, 41.7], [3.51, 4.18, 39.36], [0.86, 3.24, 39.36], [0.86, 6.05, 39.36], [3.51, 1.36, 39.36], [7.51, 4.18, 37.02], [4.85, 3.24, 37.02], [2.19, 2.29, 37.02], [2.18, 5.12, 37.02], [3.51, 4.18, 34.68], [0.86, 3.24, 34.68], [0.86, 6.05, 34.68], [3.51, 1.36, 34.68], [7.51, 4.18, 32.33], [4.85, 3.24, 32.33], [2.19, 2.29, 32.33], [2.18, 5.12, 32.33], [3.59, 4.07, 29.71], [0.83, 3.18, 29.97], [0.89, 5.97, 29.96], [3.55, 1.33, 30.1], [6.84, 3.48, 27.06], [3.7, 3.13, 25.68], [2.25, 2.27, 27.85], [2.04, 4.94, 27.44], [6.34, 7.82, 48.77], [3.42, 7.07, 48.52], [3.34, 9.94, 48.43], [6.15, 5.13, 48.86], [2.08, 8.01, 46.4], [7.42, 7.06, 46.26], [4.91, 6.01, 46.41], [4.87, 8.86, 46.42], [6.18, 7.94, 44.04], [3.52, 7.0, 44.04], [3.52, 9.82, 44.05], [6.17, 5.12, 44.04], [7.51, 4.18, 41.7], [7.51, 7.0, 41.7], [4.85, 6.05, 41.7], [4.84, 8.88, 41.7], [6.18, 7.94, 39.36], [3.52, 7.0, 39.36], [3.52, 9.82, 39.36], [6.17, 5.12, 39.36], [2.18, 7.94, 37.02], [7.51, 7.0, 37.02], [4.85, 6.05, 37.02], [4.84, 8.88, 37.02], [6.18, 7.94, 34.68], [3.52, 7.0, 34.68], [3.52, 9.82, 34.68], [6.17, 5.12, 34.68], [2.18, 7.94, 32.33], [7.51, 7.0, 32.33], [4.85, 6.05, 32.33], [4.84, 8.88, 32.33], [6.08, 8.1, 29.89], [3.44, 6.99, 30.15], [3.51, 9.82, 30.03], [6.15, 5.22, 29.84], [2.27, 7.86, 27.55], [7.39, 6.96, 27.58], [4.6, 6.3, 27.78], [4.67, 9.27, 27.51], [1.02, 0.3, 48.77], [6.08, 10.83, 48.52], [6.0, 2.42, 48.43], [0.83, 8.9, 48.86], [4.74, 0.48, 46.4], [2.1, 10.82, 46.26], [7.57, 9.77, 46.41], [7.54, 1.33, 46.42], [0.85, 0.42, 44.04], [6.18, 10.76, 44.04], [6.18, 2.29, 44.05], [0.85, 8.88, 44.04], [2.18, 7.94, 41.7], [2.19, 10.76, 41.7], [7.51, 9.82, 41.7], [7.5, 1.36, 41.7], [0.85, 0.42, 39.36], [6.18, 10.76, 39.36], [6.18, 2.29, 39.36], [0.85, 8.88, 39.36], [4.85, 0.42, 37.02], [2.19, 10.76, 37.02], [7.51, 9.82, 37.02], [7.5, 1.36, 37.02], [0.85, 0.42, 34.68], [6.18, 10.76, 34.68], [6.18, 2.29, 34.68], [0.85, 8.88, 34.68], [4.85, 0.42, 32.33], [2.19, 10.76, 32.33], [7.51, 9.82, 32.33], [7.5, 1.36, 32.33], [0.99, 0.23, 30.25], [6.11, 10.93, 30.04], [6.07, 2.45, 30.11], [0.86, 8.76, 29.94], [5.02, 0.89, 27.72], [2.12, 10.82, 27.78], [7.33, 9.78, 27.83], [7.71, 1.18, 28.2]], "largest_force_eV_per_A": 0.015}, "notes_on_the_results": {"warnings": ["The joined cell has rearranged, moving an atom of Li in Li₂AgSb by 2.3 Å, and another search could end elsewhere.", "The crystals have begun to react or mix, and the values include that. These atoms have lost at least half of their shortest bonds to their own crystal, and are bonded to the other: 1 Li of Li₂AgSb (from Ag to Se)."]}, "run_times": ["structure search with the learned potential PET-MAD and D3 (200 atoms): 359 s on 16 vCPUs (AMD EPYC).", "r²SCAN+rVV10 potentials and edges of a bulk crystal in our DFT code, 2 runs (2 to 4 atoms): 5 to 6 s each on 16 vCPUs (AMD EPYC, Intel Xeon).", "HSE06 band edges of a bulk crystal in our DFT code, 2 runs (2 to 4 atoms): 6 to 9 s each on 16 vCPUs (AMD EPYC).", "r²SCAN+rVV10 relaxation of a slab in our DFT code, 3 runs (80 to 200 atoms): 63 to 923 s each on 16 vCPUs (Intel Xeon).", "r²SCAN+rVV10 single point of a slab in our DFT code, 3 runs (80 to 200 atoms): 157 to 358 s each on 16 vCPUs (AMD EPYC, Intel Xeon)."]}